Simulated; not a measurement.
{"series": "Thermal ALD from RhCp(CO)2 and O3 and then H2", "what_changes": "the film or its face", "about": "These values are gathered from the members' own records, and the series may have further members that aren't given here. A pair of members is compared in the methods that have both. The methods disagree on it if two put it in opposite orders, each by more than any stated margin, and it's otherwise too close to tell if one is within that margin. Signs are counted likewise. A percentage is null where the mean size is within the margin. Agreement between methods doesn't show that they're right.", "quantities": [{"quantity": "the lowest temperature at which the film grows, limited or not, in K", "methods_and_checks": ["Our own mean-field simulations of thermal ALD on one face of the film, every 25 °C from 50 to 650 °C, with rate constants from plane-wave DFT: rev-vdW-DF2's structures and vibrations, and each functional's single points. Doses are 10 Pa of the precursor for 2 s and 100 Pa of each co-reactant for 10 s. optB88-vdW is close kin to rev-vdW-DF2, and RPBE has no dispersion, which can give a molecule a false barrier to landing. The model has only the film's own surface and buries free carbon only where a quantity says so, so it can miss the decomposition that ends a real window. It assumes that by-products never return, so that an uphill cycle can run, that a dose of Si or B limits itself, and that just one layer of a compound film can react in a cycle, and mixes freely. It also assumes that H and a co-reactant's own species don't crowd the precursor's, though in DFT's layers they do. Many windows rest on that, so a note gives rev-vdW-DF2's value with shared crowding where it differs. Each cycle has its own list of steps, whose choice can change a carbon-bearing precursor's growth hundreds of times, and decide whether there is any. A full layer can jam, since a step's products need their whole size in it, which can give a false lack of growth. Growth can be very sensitive to those sizes: making one residue 7% smaller cut one cycle's a hundredfold, and giving fragments that differ only in H their own sizes, in place of one, moved some onsets by over 200 K, in several functionals alike. Growth counts as the film's where it's near its composition, the precursor doesn't go on depositing with its residues, and no one foreign solid stays favoured, with over one atom a nm² of its foreign elements on the face, through all the doses (in unlimited growth, the precursor's) of the last cycle, or of most of the last ones where they swing. One usually is after some dose, so a real film may be impure. Growth doesn't count as self-limited where a longer dose of the precursor, or of a co-reactant with Al or Zn, was found to raise the deposit steeply, to several layers. All four functionals put every checked deposition from a halide, a carbonyl or RuO4 too far uphill, by about half of its enthalpy's mean size, so a lack of growth, or etching, may be false even where they agree. This model missed our pass mark against published processes (70% of each outcome right, and temperatures within 50 K, better than guessing their median and 75% in order). So did an earlier version, whose cases guided its changes. It ran at its own doses, on flat faces, and is fitted to no case, but wasn't built blind to any. Growth counted, self-limited or not, at any temperature that the paper tried, unless one foreign solid stayed favoured. The figures are rev-vdW-DF2's. Its new cases are too few for a pass. Of 6 processes that grew the metal, it grew it in 3, but all of those are just old cases with one more dose. In 6 that grew an oxide or a nitride, it grew no metal, but nothing else either. For 7 precursors, its temperatures of decomposition were a mean 219 K from the published ones (42% of the absolute temperature; +162 K with its sign), or 120 K (23%; +40 K) if their carbon can become graphite, against 85 K for guessing their median. Many of the published ones are only upper bounds, and one is disputed. On the old cases, which are no test of the changes, it grew the metal in 19 of the 24 that did (RPBE in 4, and rev-vdW-DF2 in 2 if every adsorbate crowds every other), and wrongly in 3 of the 11 that didn't. It was off by 78 K (16%; +58 K) in 18 lowest reported temperatures of growth, against 47 K for guessing, and by 267 K (50%; +255 K) in 8 of decomposition, or 126 K (24%; +37 K) with graphite, against 86 K. Temperatures outside 50 to 650 °C count as those ends, and without graphite 9 of the 15 precursors didn't decompose below 650 °C. Most of the processes that grew the metal burn the ligands of Ru, Rh or Ir, and none confirms the model's growth from a chloride, or of a silicide or an aluminide. The model also missed our pass mark on published processes for Co, Cu, Ni, Pt, W and four nitrides, with no silicide or aluminide among them. They were listed beforehand, but the model was then changed after runs on closely related cycles, and a few weren't calculated. In rev-vdW-DF2 it grew the metal in 13 of 15 that did (7 if every adsorbate crowds every other, and 4 in RPBE), though two of those were only a Cu precursor's own decomposition. The count stayed at 13 until more of nitrogen's steps were added, which made it 14, but that came after these results had been seen, so the gain is no test. It grew the metal in just 2 of 12 more that had been set aside as poorer tests. It grew a conducting nitride in 2 of 10 that did, and only from 450 °C. Of 28 that gave an oxide, another nitride or nothing, it wrongly grew the conductor in 11 (4 with that crowding), and nothing in 14. With O₂ or O₃ as the only co-reactant, all 12 processes of Co, Cu, Ni and W really gave oxides, but it gave the metal in 7. It was off by a mean 122 K (23% of the absolute temperature; +89 K with its sign) in 11 lowest reported temperatures of growth, most of all on the nitrides, against 79 K for guessing their median. In 11 temperatures of decomposition, many only bounds and none on Cu or Ni, it was off by 264 K (51%; +264 K), or 135 K (26%; +84 K) with graphite, against 66 K. Those figures count as 650 °C the 2 that didn't grow below that, and the 7 that didn't decompose (1 with graphite)."], "members": [{"member": "Rh(100)", "note": "Perhaps lower in rev-vdW-DF2 and r²SCAN+rVV10. At 225 °C rev-vdW-DF2 favours solid C after RhCp(CO)2, by 1.03 eV an atom; and RhO2 after O3, by 0.50 eV an atom. The model keeps such atoms on top, for another dose to remove, so a real film may be less pure, or that solid. As the precursor lands, a ligand already lets go of much of its hold on the metal, so its binding includes that, and its first barriers aren't those of the whole molecule. Whether a search finds such a form is partly chance, and can make similar precursors' binding differ by over 2 eV. The precursor's carbon has no sink in the model's main runs, so any that stays shuts the face, and limits the growth by assumption. A lack of deposition by the precursor alone, or a window's upper end, is therefore no sign that it's stable. In the other limit, if its carbon can also become graphite with no barrier, which may be too easy, the precursor alone first goes on depositing at 250 °C in rev-vdW-DF2. Only bare C atoms and chains become graphite, so any other fragments can jam the face, and delay that by over 100 K. RhO2 leaves as fast as its vapour pressure in the model allows at 350 to 450 °C in RPBE. That rate is an upper bound, and the pressure can be several powers of ten off, so any etching, onset or end of growth there is unsure. Up to 400 °C the film is etched as RhO2 in only some functionals (400 °C in RPBE), so that may be their error. At 400 °C that gas's vapour pressure is about 1e-16 Pa in rev-vdW-DF2, 1e-21 Pa in r²SCAN+rVV10, 1e-17 Pa in optB88-vdW and 1e-4 Pa in RPBE. Near or below the simulated amounts of O*, DFT's layers rebuild the face or react, so their saturation is unsure, and a real face may go on reacting.", "rev-vdW-DF2": 323.0, "r²SCAN+rVV10": 323.0, "optB88-vdW": 398.0, "RPBE": 398.0}, {"member": "Rh(111)", "note": "With shared crowding, 398 K. At 250 °C rev-vdW-DF2 favours solid C after RhCp(CO)2, by 0.95 eV an atom; and RhO2 after O3, by 1.24 eV an atom. The model keeps such atoms on top, for another dose to remove, so a real film may be less pure, or that solid. Its outcome depends on steps whose tops weren't found. The precursor's carbon has no sink in the model's main runs, so any that stays shuts the face, and limits the growth by assumption. A lack of deposition by the precursor alone, or a window's upper end, is therefore no sign that it's stable. In the other limit, if its carbon can also become graphite with no barrier, which may be too easy, the precursor alone first goes on depositing at 400 °C in rev-vdW-DF2. Only bare C atoms and chains become graphite, so any other fragments can jam the face, and delay that by over 100 K.", "rev-vdW-DF2": 373.0, "r²SCAN+rVV10": 373.0, "optB88-vdW": 373.0, "RPBE": 398.0}, {"member": "Rh(211)", "note": "Perhaps lower in RPBE. With shared crowding, 498 K. At 275 °C rev-vdW-DF2 favours solid C after RhCp(CO)2, by 1.45 eV an atom; and RhO2 after O3, by 1.03 eV an atom. The model keeps such atoms on top, for another dose to remove, so a real film may be less pure, or that solid. In the model all sites are alike, and each fragment and top has the best place that was found, so on this face every site can act as the step's edge, and the terraces have no paths of their own. As the precursor lands, a ligand already lets go of much of its hold on the metal, so its binding includes that, and its first barriers aren't those of the whole molecule. Whether a search finds such a form is partly chance, and can make similar precursors' binding differ by over 2 eV. The precursor's carbon has no sink in the model's main runs, so any that stays shuts the face, and limits the growth by assumption. A lack of deposition by the precursor alone, or a window's upper end, is therefore no sign that it's stable. In the other limit, if its carbon can also become graphite with no barrier, which may be too easy, the precursor alone first goes on depositing at 350 °C in rev-vdW-DF2. Only bare C atoms and chains become graphite, so any other fragments can jam the face, and delay that by over 100 K. RhO2 leaves as fast as its vapour pressure in the model allows at 375 to 650 °C in RPBE. That rate is an upper bound, and the pressure can be several powers of ten off, so any etching, onset or end of growth there is unsure. At 200 °C in optB88-vdW the cycles don't settle, but swing, and their mean is given. Such swings need the model's uniform layer, and may not be real. Near or below the simulated amounts of O*, DFT's layers rebuild the face or react, so their saturation is unsure, and a real face may go on reacting.", "rev-vdW-DF2": 423.0, "r²SCAN+rVV10": 423.0, "optB88-vdW": 423.0, "RPBE": 323.0}], "agreement": {"margin": 25.0, "all methods but RPBE": {"on_each_member's_sign": {"agree": 3, "disagree": 0}, "on_each_pair's_order": {"agree": 1, "disagree": 0, "too_close_to_tell": 2}}, "all methods": {"on_each_member's_sign": {"agree": 3, "disagree": 0}, "on_each_pair's_order": {"agree": 0, "disagree": 2, "too_close_to_tell": 1}}, "r²SCAN+rVV10 against rev-vdW-DF2": {"on_each_member's_sign": {"agree": 3, "disagree": 0}, "on_each_pair's_order": {"agree": 3, "disagree": 0}, "mean_difference": 0.0, "mean_absolute_difference_as_percent_of_the_mean_size": 0.0, "mean_absolute_difference_in_changes_between_members_as_percent_of_their_mean_size": 0.0}, "optB88-vdW against rev-vdW-DF2": {"on_each_member's_sign": {"agree": 3, "disagree": 0}, "on_each_pair's_order": {"agree": 1, "disagree": 0, "too_close_to_tell": 2}, "mean_difference": 25.0, "mean_absolute_difference_as_percent_of_the_mean_size": 6.7, "mean_absolute_difference_in_changes_between_members_as_percent_of_their_mean_size": 75.0}, "RPBE against rev-vdW-DF2": {"on_each_member's_sign": {"agree": 3, "disagree": 0}, "on_each_pair's_order": {"agree": 0, "disagree": 2, "too_close_to_tell": 1}, "mean_difference": 0.0, "mean_absolute_difference_as_percent_of_the_mean_size": 17.9, "mean_absolute_difference_in_changes_between_members_as_percent_of_their_mean_size": 175.0}}}, {"quantity": "the lowest temperature at which one dose of the precursor by itself leaves a C atom a nm² in broken ligands, in K", "methods_and_checks": ["Our own mean-field simulations of thermal ALD on one face of the film, every 25 °C from 50 to 650 °C, with rate constants from plane-wave DFT: rev-vdW-DF2's structures and vibrations, and each functional's single points. Doses are 10 Pa of the precursor for 2 s and 100 Pa of each co-reactant for 10 s. optB88-vdW is close kin to rev-vdW-DF2, and RPBE has no dispersion, which can give a molecule a false barrier to landing. The model has only the film's own surface and buries free carbon only where a quantity says so, so it can miss the decomposition that ends a real window. It assumes that by-products never return, so that an uphill cycle can run, that a dose of Si or B limits itself, and that just one layer of a compound film can react in a cycle, and mixes freely. It also assumes that H and a co-reactant's own species don't crowd the precursor's, though in DFT's layers they do. Many windows rest on that, so a note gives rev-vdW-DF2's value with shared crowding where it differs. Each cycle has its own list of steps, whose choice can change a carbon-bearing precursor's growth hundreds of times, and decide whether there is any. A full layer can jam, since a step's products need their whole size in it, which can give a false lack of growth. Growth can be very sensitive to those sizes: making one residue 7% smaller cut one cycle's a hundredfold, and giving fragments that differ only in H their own sizes, in place of one, moved some onsets by over 200 K, in several functionals alike. Growth counts as the film's where it's near its composition, the precursor doesn't go on depositing with its residues, and no one foreign solid stays favoured, with over one atom a nm² of its foreign elements on the face, through all the doses (in unlimited growth, the precursor's) of the last cycle, or of most of the last ones where they swing. One usually is after some dose, so a real film may be impure. Growth doesn't count as self-limited where a longer dose of the precursor, or of a co-reactant with Al or Zn, was found to raise the deposit steeply, to several layers. All four functionals put every checked deposition from a halide, a carbonyl or RuO4 too far uphill, by about half of its enthalpy's mean size, so a lack of growth, or etching, may be false even where they agree. This model missed our pass mark against published processes (70% of each outcome right, and temperatures within 50 K, better than guessing their median and 75% in order). So did an earlier version, whose cases guided its changes. It ran at its own doses, on flat faces, and is fitted to no case, but wasn't built blind to any. Growth counted, self-limited or not, at any temperature that the paper tried, unless one foreign solid stayed favoured. The figures are rev-vdW-DF2's. Its new cases are too few for a pass. Of 6 processes that grew the metal, it grew it in 3, but all of those are just old cases with one more dose. In 6 that grew an oxide or a nitride, it grew no metal, but nothing else either. For 7 precursors, its temperatures of decomposition were a mean 219 K from the published ones (42% of the absolute temperature; +162 K with its sign), or 120 K (23%; +40 K) if their carbon can become graphite, against 85 K for guessing their median. Many of the published ones are only upper bounds, and one is disputed. On the old cases, which are no test of the changes, it grew the metal in 19 of the 24 that did (RPBE in 4, and rev-vdW-DF2 in 2 if every adsorbate crowds every other), and wrongly in 3 of the 11 that didn't. It was off by 78 K (16%; +58 K) in 18 lowest reported temperatures of growth, against 47 K for guessing, and by 267 K (50%; +255 K) in 8 of decomposition, or 126 K (24%; +37 K) with graphite, against 86 K. Temperatures outside 50 to 650 °C count as those ends, and without graphite 9 of the 15 precursors didn't decompose below 650 °C. Most of the processes that grew the metal burn the ligands of Ru, Rh or Ir, and none confirms the model's growth from a chloride, or of a silicide or an aluminide. The model also missed our pass mark on published processes for Co, Cu, Ni, Pt, W and four nitrides, with no silicide or aluminide among them. They were listed beforehand, but the model was then changed after runs on closely related cycles, and a few weren't calculated. In rev-vdW-DF2 it grew the metal in 13 of 15 that did (7 if every adsorbate crowds every other, and 4 in RPBE), though two of those were only a Cu precursor's own decomposition. The count stayed at 13 until more of nitrogen's steps were added, which made it 14, but that came after these results had been seen, so the gain is no test. It grew the metal in just 2 of 12 more that had been set aside as poorer tests. It grew a conducting nitride in 2 of 10 that did, and only from 450 °C. Of 28 that gave an oxide, another nitride or nothing, it wrongly grew the conductor in 11 (4 with that crowding), and nothing in 14. With O₂ or O₃ as the only co-reactant, all 12 processes of Co, Cu, Ni and W really gave oxides, but it gave the metal in 7. It was off by a mean 122 K (23% of the absolute temperature; +89 K with its sign) in 11 lowest reported temperatures of growth, most of all on the nitrides, against 79 K for guessing their median. In 11 temperatures of decomposition, many only bounds and none on Cu or Ni, it was off by 264 K (51%; +264 K), or 135 K (26%; +84 K) with graphite, against 66 K. Those figures count as 650 °C the 2 that didn't grow below that, and the 7 that didn't decompose (1 with graphite)."], "members": [{"member": "Rh(100)", "note": "Perhaps lower in rev-vdW-DF2 and RPBE. As the precursor lands, a ligand already lets go of much of its hold on the metal, so its binding includes that, and its first barriers aren't those of the whole molecule. Whether a search finds such a form is partly chance, and can make similar precursors' binding differ by over 2 eV. The precursor's carbon has no sink in the model's main runs, so any that stays shuts the face, and limits the growth by assumption. A lack of deposition by the precursor alone, or a window's upper end, is therefore no sign that it's stable. In the other limit, if its carbon can also become graphite with no barrier, which may be too easy, the precursor alone first goes on depositing at 250 °C in rev-vdW-DF2. Only bare C atoms and chains become graphite, so any other fragments can jam the face, and delay that by over 100 K. Near or below the simulated amounts of O*, DFT's layers rebuild the face or react, so their saturation is unsure, and a real face may go on reacting.", "rev-vdW-DF2": 323.0, "r²SCAN+rVV10": 348.0, "optB88-vdW": 348.0, "RPBE": 323.0}, {"member": "Rh(111)", "note": "With shared crowding, 373 K. Its outcome depends on steps whose tops weren't found. The precursor's carbon has no sink in the model's main runs, so any that stays shuts the face, and limits the growth by assumption. A lack of deposition by the precursor alone, or a window's upper end, is therefore no sign that it's stable. In the other limit, if its carbon can also become graphite with no barrier, which may be too easy, the precursor alone first goes on depositing at 400 °C in rev-vdW-DF2. Only bare C atoms and chains become graphite, so any other fragments can jam the face, and delay that by over 100 K.", "rev-vdW-DF2": 348.0, "r²SCAN+rVV10": 348.0, "optB88-vdW": 373.0, "RPBE": 373.0}, {"member": "Rh(211)", "note": "Perhaps lower in rev-vdW-DF2, r²SCAN+rVV10 and optB88-vdW. In the model all sites are alike, and each fragment and top has the best place that was found, so on this face every site can act as the step's edge, and the terraces have no paths of their own. As the precursor lands, a ligand already lets go of much of its hold on the metal, so its binding includes that, and its first barriers aren't those of the whole molecule. Whether a search finds such a form is partly chance, and can make similar precursors' binding differ by over 2 eV. The precursor's carbon has no sink in the model's main runs, so any that stays shuts the face, and limits the growth by assumption. A lack of deposition by the precursor alone, or a window's upper end, is therefore no sign that it's stable. In the other limit, if its carbon can also become graphite with no barrier, which may be too easy, the precursor alone first goes on depositing at 350 °C in rev-vdW-DF2. Only bare C atoms and chains become graphite, so any other fragments can jam the face, and delay that by over 100 K. Near or below the simulated amounts of O*, DFT's layers rebuild the face or react, so their saturation is unsure, and a real face may go on reacting.", "rev-vdW-DF2": 323.0, "r²SCAN+rVV10": 323.0, "optB88-vdW": 323.0, "RPBE": 373.0}], "agreement": {"margin": 25.0, "all methods but RPBE": {"on_each_member's_sign": {"agree": 3, "disagree": 0}, "on_each_pair's_order": {"agree": 0, "disagree": 0, "too_close_to_tell": 3}}, "all methods": {"on_each_member's_sign": {"agree": 3, "disagree": 0}, "on_each_pair's_order": {"agree": 0, "disagree": 0, "too_close_to_tell": 3}}, "r²SCAN+rVV10 against rev-vdW-DF2": {"on_each_member's_sign": {"agree": 3, "disagree": 0}, "on_each_pair's_order": {"agree": 0, "disagree": 0, "too_close_to_tell": 3}, "mean_difference": 8.33, "mean_absolute_difference_as_percent_of_the_mean_size": 2.5, "mean_absolute_difference_in_changes_between_members_as_percent_of_their_mean_size": null}, "optB88-vdW against rev-vdW-DF2": {"on_each_member's_sign": {"agree": 3, "disagree": 0}, "on_each_pair's_order": {"agree": 0, "disagree": 0, "too_close_to_tell": 3}, "mean_difference": 16.7, "mean_absolute_difference_as_percent_of_the_mean_size": 5.0, "mean_absolute_difference_in_changes_between_members_as_percent_of_their_mean_size": null}, "RPBE against rev-vdW-DF2": {"on_each_member's_sign": {"agree": 3, "disagree": 0}, "on_each_pair's_order": {"agree": 0, "disagree": 0, "too_close_to_tell": 3}, "mean_difference": 25.0, "mean_absolute_difference_as_percent_of_the_mean_size": 7.5, "mean_absolute_difference_in_changes_between_members_as_percent_of_their_mean_size": null}}}, {"quantity": "the lowest temperature at which the precursor by itself goes on depositing if its carbon can also become graphite with no barrier, in K", "methods_and_checks": ["Our own mean-field simulations of thermal ALD on one face of the film, every 25 °C from 50 to 650 °C, with rate constants from plane-wave DFT: rev-vdW-DF2's structures and vibrations, and each functional's single points. Doses are 10 Pa of the precursor for 2 s and 100 Pa of each co-reactant for 10 s. optB88-vdW is close kin to rev-vdW-DF2, and RPBE has no dispersion, which can give a molecule a false barrier to landing. The model has only the film's own surface and buries free carbon only where a quantity says so, so it can miss the decomposition that ends a real window. It assumes that by-products never return, so that an uphill cycle can run, that a dose of Si or B limits itself, and that just one layer of a compound film can react in a cycle, and mixes freely. It also assumes that H and a co-reactant's own species don't crowd the precursor's, though in DFT's layers they do. Many windows rest on that, so a note gives rev-vdW-DF2's value with shared crowding where it differs. Each cycle has its own list of steps, whose choice can change a carbon-bearing precursor's growth hundreds of times, and decide whether there is any. A full layer can jam, since a step's products need their whole size in it, which can give a false lack of growth. Growth can be very sensitive to those sizes: making one residue 7% smaller cut one cycle's a hundredfold, and giving fragments that differ only in H their own sizes, in place of one, moved some onsets by over 200 K, in several functionals alike. Growth counts as the film's where it's near its composition, the precursor doesn't go on depositing with its residues, and no one foreign solid stays favoured, with over one atom a nm² of its foreign elements on the face, through all the doses (in unlimited growth, the precursor's) of the last cycle, or of most of the last ones where they swing. One usually is after some dose, so a real film may be impure. Growth doesn't count as self-limited where a longer dose of the precursor, or of a co-reactant with Al or Zn, was found to raise the deposit steeply, to several layers. All four functionals put every checked deposition from a halide, a carbonyl or RuO4 too far uphill, by about half of its enthalpy's mean size, so a lack of growth, or etching, may be false even where they agree. This model missed our pass mark against published processes (70% of each outcome right, and temperatures within 50 K, better than guessing their median and 75% in order). So did an earlier version, whose cases guided its changes. It ran at its own doses, on flat faces, and is fitted to no case, but wasn't built blind to any. Growth counted, self-limited or not, at any temperature that the paper tried, unless one foreign solid stayed favoured. The figures are rev-vdW-DF2's. Its new cases are too few for a pass. Of 6 processes that grew the metal, it grew it in 3, but all of those are just old cases with one more dose. In 6 that grew an oxide or a nitride, it grew no metal, but nothing else either. For 7 precursors, its temperatures of decomposition were a mean 219 K from the published ones (42% of the absolute temperature; +162 K with its sign), or 120 K (23%; +40 K) if their carbon can become graphite, against 85 K for guessing their median. Many of the published ones are only upper bounds, and one is disputed. On the old cases, which are no test of the changes, it grew the metal in 19 of the 24 that did (RPBE in 4, and rev-vdW-DF2 in 2 if every adsorbate crowds every other), and wrongly in 3 of the 11 that didn't. It was off by 78 K (16%; +58 K) in 18 lowest reported temperatures of growth, against 47 K for guessing, and by 267 K (50%; +255 K) in 8 of decomposition, or 126 K (24%; +37 K) with graphite, against 86 K. Temperatures outside 50 to 650 °C count as those ends, and without graphite 9 of the 15 precursors didn't decompose below 650 °C. Most of the processes that grew the metal burn the ligands of Ru, Rh or Ir, and none confirms the model's growth from a chloride, or of a silicide or an aluminide. The model also missed our pass mark on published processes for Co, Cu, Ni, Pt, W and four nitrides, with no silicide or aluminide among them. They were listed beforehand, but the model was then changed after runs on closely related cycles, and a few weren't calculated. In rev-vdW-DF2 it grew the metal in 13 of 15 that did (7 if every adsorbate crowds every other, and 4 in RPBE), though two of those were only a Cu precursor's own decomposition. The count stayed at 13 until more of nitrogen's steps were added, which made it 14, but that came after these results had been seen, so the gain is no test. It grew the metal in just 2 of 12 more that had been set aside as poorer tests. It grew a conducting nitride in 2 of 10 that did, and only from 450 °C. Of 28 that gave an oxide, another nitride or nothing, it wrongly grew the conductor in 11 (4 with that crowding), and nothing in 14. With O₂ or O₃ as the only co-reactant, all 12 processes of Co, Cu, Ni and W really gave oxides, but it gave the metal in 7. It was off by a mean 122 K (23% of the absolute temperature; +89 K with its sign) in 11 lowest reported temperatures of growth, most of all on the nitrides, against 79 K for guessing their median. In 11 temperatures of decomposition, many only bounds and none on Cu or Ni, it was off by 264 K (51%; +264 K), or 135 K (26%; +84 K) with graphite, against 66 K. Those figures count as 650 °C the 2 that didn't grow below that, and the 7 that didn't decompose (1 with graphite)."], "members": [{"member": "Rh(100)", "note": "As the precursor lands, a ligand already lets go of much of its hold on the metal, so its binding includes that, and its first barriers aren't those of the whole molecule. Whether a search finds such a form is partly chance, and can make similar precursors' binding differ by over 2 eV. The precursor's carbon has no sink in the model's main runs, so any that stays shuts the face, and limits the growth by assumption. A lack of deposition by the precursor alone, or a window's upper end, is therefore no sign that it's stable. In the other limit, if its carbon can also become graphite with no barrier, which may be too easy, the precursor alone first goes on depositing at 250 °C in rev-vdW-DF2. Only bare C atoms and chains become graphite, so any other fragments can jam the face, and delay that by over 100 K. Near or below the simulated amounts of O*, DFT's layers rebuild the face or react, so their saturation is unsure, and a real face may go on reacting.", "rev-vdW-DF2": 523.0, "r²SCAN+rVV10": 548.0, "optB88-vdW": 498.0, "RPBE": 498.0}, {"member": "Rh(111)", "note": "Its outcome depends on steps whose tops weren't found. The precursor's carbon has no sink in the model's main runs, so any that stays shuts the face, and limits the growth by assumption. A lack of deposition by the precursor alone, or a window's upper end, is therefore no sign that it's stable. In the other limit, if its carbon can also become graphite with no barrier, which may be too easy, the precursor alone first goes on depositing at 400 °C in rev-vdW-DF2. Only bare C atoms and chains become graphite, so any other fragments can jam the face, and delay that by over 100 K.", "rev-vdW-DF2": 673.0, "r²SCAN+rVV10": 673.0, "optB88-vdW": 673.0, "RPBE": 598.0}, {"member": "Rh(211)", "note": "With shared crowding, 498 K. In the model all sites are alike, and each fragment and top has the best place that was found, so on this face every site can act as the step's edge, and the terraces have no paths of their own. As the precursor lands, a ligand already lets go of much of its hold on the metal, so its binding includes that, and its first barriers aren't those of the whole molecule. Whether a search finds such a form is partly chance, and can make similar precursors' binding differ by over 2 eV. The precursor's carbon has no sink in the model's main runs, so any that stays shuts the face, and limits the growth by assumption. A lack of deposition by the precursor alone, or a window's upper end, is therefore no sign that it's stable. In the other limit, if its carbon can also become graphite with no barrier, which may be too easy, the precursor alone first goes on depositing at 350 °C in rev-vdW-DF2. Only bare C atoms and chains become graphite, so any other fragments can jam the face, and delay that by over 100 K. Near or below the simulated amounts of O*, DFT's layers rebuild the face or react, so their saturation is unsure, and a real face may go on reacting.", "rev-vdW-DF2": 623.0, "r²SCAN+rVV10": 673.0, "optB88-vdW": 623.0, "RPBE": 573.0}], "agreement": {"margin": 25.0, "all methods but RPBE": {"on_each_member's_sign": {"agree": 3, "disagree": 0}, "on_each_pair's_order": {"agree": 2, "disagree": 0, "too_close_to_tell": 1}}, "all methods": {"on_each_member's_sign": {"agree": 3, "disagree": 0}, "on_each_pair's_order": {"agree": 2, "disagree": 0, "too_close_to_tell": 1}}, "r²SCAN+rVV10 against rev-vdW-DF2": {"on_each_member's_sign": {"agree": 3, "disagree": 0}, "on_each_pair's_order": {"agree": 2, "disagree": 0, "too_close_to_tell": 1}, "mean_difference": 25.0, "mean_absolute_difference_as_percent_of_the_mean_size": 4.1, "mean_absolute_difference_in_changes_between_members_as_percent_of_their_mean_size": 33.3}, "optB88-vdW against rev-vdW-DF2": {"on_each_member's_sign": {"agree": 3, "disagree": 0}, "on_each_pair's_order": {"agree": 3, "disagree": 0}, "mean_difference": -8.33, "mean_absolute_difference_as_percent_of_the_mean_size": 1.4, "mean_absolute_difference_in_changes_between_members_as_percent_of_their_mean_size": 16.7}, "RPBE against rev-vdW-DF2": {"on_each_member's_sign": {"agree": 3, "disagree": 0}, "on_each_pair's_order": {"agree": 2, "disagree": 0, "too_close_to_tell": 1}, "mean_difference": -50.0, "mean_absolute_difference_as_percent_of_the_mean_size": 8.2, "mean_absolute_difference_in_changes_between_members_as_percent_of_their_mean_size": 33.3}}}, {"quantity": "the width of the film's window of self-limited growth up to 400 °C, in K (25 for each temperature in it)", "methods_and_checks": ["Our own mean-field simulations of thermal ALD on one face of the film, every 25 °C from 50 to 650 °C, with rate constants from plane-wave DFT: rev-vdW-DF2's structures and vibrations, and each functional's single points. Doses are 10 Pa of the precursor for 2 s and 100 Pa of each co-reactant for 10 s. optB88-vdW is close kin to rev-vdW-DF2, and RPBE has no dispersion, which can give a molecule a false barrier to landing. The model has only the film's own surface and buries free carbon only where a quantity says so, so it can miss the decomposition that ends a real window. It assumes that by-products never return, so that an uphill cycle can run, that a dose of Si or B limits itself, and that just one layer of a compound film can react in a cycle, and mixes freely. It also assumes that H and a co-reactant's own species don't crowd the precursor's, though in DFT's layers they do. Many windows rest on that, so a note gives rev-vdW-DF2's value with shared crowding where it differs. Each cycle has its own list of steps, whose choice can change a carbon-bearing precursor's growth hundreds of times, and decide whether there is any. A full layer can jam, since a step's products need their whole size in it, which can give a false lack of growth. Growth can be very sensitive to those sizes: making one residue 7% smaller cut one cycle's a hundredfold, and giving fragments that differ only in H their own sizes, in place of one, moved some onsets by over 200 K, in several functionals alike. Growth counts as the film's where it's near its composition, the precursor doesn't go on depositing with its residues, and no one foreign solid stays favoured, with over one atom a nm² of its foreign elements on the face, through all the doses (in unlimited growth, the precursor's) of the last cycle, or of most of the last ones where they swing. One usually is after some dose, so a real film may be impure. Growth doesn't count as self-limited where a longer dose of the precursor, or of a co-reactant with Al or Zn, was found to raise the deposit steeply, to several layers. All four functionals put every checked deposition from a halide, a carbonyl or RuO4 too far uphill, by about half of its enthalpy's mean size, so a lack of growth, or etching, may be false even where they agree. This model missed our pass mark against published processes (70% of each outcome right, and temperatures within 50 K, better than guessing their median and 75% in order). So did an earlier version, whose cases guided its changes. It ran at its own doses, on flat faces, and is fitted to no case, but wasn't built blind to any. Growth counted, self-limited or not, at any temperature that the paper tried, unless one foreign solid stayed favoured. The figures are rev-vdW-DF2's. Its new cases are too few for a pass. Of 6 processes that grew the metal, it grew it in 3, but all of those are just old cases with one more dose. In 6 that grew an oxide or a nitride, it grew no metal, but nothing else either. For 7 precursors, its temperatures of decomposition were a mean 219 K from the published ones (42% of the absolute temperature; +162 K with its sign), or 120 K (23%; +40 K) if their carbon can become graphite, against 85 K for guessing their median. Many of the published ones are only upper bounds, and one is disputed. On the old cases, which are no test of the changes, it grew the metal in 19 of the 24 that did (RPBE in 4, and rev-vdW-DF2 in 2 if every adsorbate crowds every other), and wrongly in 3 of the 11 that didn't. It was off by 78 K (16%; +58 K) in 18 lowest reported temperatures of growth, against 47 K for guessing, and by 267 K (50%; +255 K) in 8 of decomposition, or 126 K (24%; +37 K) with graphite, against 86 K. Temperatures outside 50 to 650 °C count as those ends, and without graphite 9 of the 15 precursors didn't decompose below 650 °C. Most of the processes that grew the metal burn the ligands of Ru, Rh or Ir, and none confirms the model's growth from a chloride, or of a silicide or an aluminide. The model also missed our pass mark on published processes for Co, Cu, Ni, Pt, W and four nitrides, with no silicide or aluminide among them. They were listed beforehand, but the model was then changed after runs on closely related cycles, and a few weren't calculated. In rev-vdW-DF2 it grew the metal in 13 of 15 that did (7 if every adsorbate crowds every other, and 4 in RPBE), though two of those were only a Cu precursor's own decomposition. The count stayed at 13 until more of nitrogen's steps were added, which made it 14, but that came after these results had been seen, so the gain is no test. It grew the metal in just 2 of 12 more that had been set aside as poorer tests. It grew a conducting nitride in 2 of 10 that did, and only from 450 °C. Of 28 that gave an oxide, another nitride or nothing, it wrongly grew the conductor in 11 (4 with that crowding), and nothing in 14. With O₂ or O₃ as the only co-reactant, all 12 processes of Co, Cu, Ni and W really gave oxides, but it gave the metal in 7. It was off by a mean 122 K (23% of the absolute temperature; +89 K with its sign) in 11 lowest reported temperatures of growth, most of all on the nitrides, against 79 K for guessing their median. In 11 temperatures of decomposition, many only bounds and none on Cu or Ni, it was off by 264 K (51%; +264 K), or 135 K (26%; +84 K) with graphite, against 66 K. Those figures count as 650 °C the 2 that didn't grow below that, and the 7 that didn't decompose (1 with graphite)."], "members": [{"member": "Rh(100)", "note": "With shared crowding, 250 K. The precursor's own deposition leaves 200 K of rev-vdW-DF2's window if its carbon can also become graphite with no barrier. At 225 °C rev-vdW-DF2 favours solid C after RhCp(CO)2, by 1.03 eV an atom; and RhO2 after O3, by 0.50 eV an atom. The model keeps such atoms on top, for another dose to remove, so a real film may be less pure, or that solid. As the precursor lands, a ligand already lets go of much of its hold on the metal, so its binding includes that, and its first barriers aren't those of the whole molecule. Whether a search finds such a form is partly chance, and can make similar precursors' binding differ by over 2 eV. The precursor's carbon has no sink in the model's main runs, so any that stays shuts the face, and limits the growth by assumption. A lack of deposition by the precursor alone, or a window's upper end, is therefore no sign that it's stable. In the other limit, if its carbon can also become graphite with no barrier, which may be too easy, the precursor alone first goes on depositing at 250 °C in rev-vdW-DF2. Only bare C atoms and chains become graphite, so any other fragments can jam the face, and delay that by over 100 K. RhO2 leaves as fast as its vapour pressure in the model allows at 350 to 450 °C in RPBE. That rate is an upper bound, and the pressure can be several powers of ten off, so any etching, onset or end of growth there is unsure. Up to 400 °C the film is etched as RhO2 in only some functionals (400 °C in RPBE), so that may be their error. At 400 °C that gas's vapour pressure is about 1e-16 Pa in rev-vdW-DF2, 1e-21 Pa in r²SCAN+rVV10, 1e-17 Pa in optB88-vdW and 1e-4 Pa in RPBE. Near or below the simulated amounts of O*, DFT's layers rebuild the face or react, so their saturation is unsure, and a real face may go on reacting.", "rev-vdW-DF2": 375.0, "r²SCAN+rVV10": 375.0, "optB88-vdW": 300.0, "RPBE": 275.0}, {"member": "Rh(111)", "note": "With shared crowding, 125 K. At 250 °C rev-vdW-DF2 favours solid C after RhCp(CO)2, by 0.95 eV an atom; and RhO2 after O3, by 1.24 eV an atom. The model keeps such atoms on top, for another dose to remove, so a real film may be less pure, or that solid. Its outcome depends on steps whose tops weren't found. The precursor's carbon has no sink in the model's main runs, so any that stays shuts the face, and limits the growth by assumption. A lack of deposition by the precursor alone, or a window's upper end, is therefore no sign that it's stable. In the other limit, if its carbon can also become graphite with no barrier, which may be too easy, the precursor alone first goes on depositing at 400 °C in rev-vdW-DF2. Only bare C atoms and chains become graphite, so any other fragments can jam the face, and delay that by over 100 K.", "rev-vdW-DF2": 325.0, "r²SCAN+rVV10": 325.0, "optB88-vdW": 325.0, "RPBE": 300.0}, {"member": "Rh(211)", "note": "With shared crowding, 200 K. The precursor's own deposition leaves 200 K of rev-vdW-DF2's window if its carbon can also become graphite with no barrier. At 275 °C rev-vdW-DF2 favours solid C after RhCp(CO)2, by 1.45 eV an atom; and RhO2 after O3, by 1.03 eV an atom. The model keeps such atoms on top, for another dose to remove, so a real film may be less pure, or that solid. In the model all sites are alike, and each fragment and top has the best place that was found, so on this face every site can act as the step's edge, and the terraces have no paths of their own. As the precursor lands, a ligand already lets go of much of its hold on the metal, so its binding includes that, and its first barriers aren't those of the whole molecule. Whether a search finds such a form is partly chance, and can make similar precursors' binding differ by over 2 eV. The precursor's carbon has no sink in the model's main runs, so any that stays shuts the face, and limits the growth by assumption. A lack of deposition by the precursor alone, or a window's upper end, is therefore no sign that it's stable. In the other limit, if its carbon can also become graphite with no barrier, which may be too easy, the precursor alone first goes on depositing at 350 °C in rev-vdW-DF2. Only bare C atoms and chains become graphite, so any other fragments can jam the face, and delay that by over 100 K. RhO2 leaves as fast as its vapour pressure in the model allows at 375 to 650 °C in RPBE. That rate is an upper bound, and the pressure can be several powers of ten off, so any etching, onset or end of growth there is unsure. At 200 °C in optB88-vdW the cycles don't settle, but swing, and their mean is given. Such swings need the model's uniform layer, and may not be real. Near or below the simulated amounts of O*, DFT's layers rebuild the face or react, so their saturation is unsure, and a real face may go on reacting.", "rev-vdW-DF2": 275.0, "r²SCAN+rVV10": 275.0, "optB88-vdW": 275.0, "RPBE": 325.0}], "agreement": {"margin": 25.0, "all methods but RPBE": {"on_each_member's_sign": {"agree": 3, "disagree": 0}, "on_each_pair's_order": {"agree": 1, "disagree": 0, "too_close_to_tell": 2}}, "all methods": {"on_each_member's_sign": {"agree": 3, "disagree": 0}, "on_each_pair's_order": {"agree": 0, "disagree": 1, "too_close_to_tell": 2}}, "r²SCAN+rVV10 against rev-vdW-DF2": {"on_each_member's_sign": {"agree": 3, "disagree": 0}, "on_each_pair's_order": {"agree": 3, "disagree": 0}, "mean_difference": 0.0, "mean_absolute_difference_as_percent_of_the_mean_size": 0.0, "mean_absolute_difference_in_changes_between_members_as_percent_of_their_mean_size": 0.0}, "optB88-vdW against rev-vdW-DF2": {"on_each_member's_sign": {"agree": 3, "disagree": 0}, "on_each_pair's_order": {"agree": 1, "disagree": 0, "too_close_to_tell": 2}, "mean_difference": -25.0, "mean_absolute_difference_as_percent_of_the_mean_size": 7.7, "mean_absolute_difference_in_changes_between_members_as_percent_of_their_mean_size": 75.0}, "RPBE against rev-vdW-DF2": {"on_each_member's_sign": {"agree": 3, "disagree": 0}, "on_each_pair's_order": {"agree": 0, "disagree": 1, "too_close_to_tell": 2}, "mean_difference": -25.0, "mean_absolute_difference_as_percent_of_the_mean_size": 17.9, "mean_absolute_difference_in_changes_between_members_as_percent_of_their_mean_size": 150.0}}}]}